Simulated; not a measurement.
{"material": "Ia-3 Gd₂O₃(110) on I-42d CuBS₂(101)", "family": "junctions of semiconductors and insulators", "design": {"substrate": "CuBS2", "film": "Gd2O3", "fit": 1}, "method": "One abrupt interface between two stoichiometric slabs in vacuum, at 0 K, with the film strained to the substrate. Indices are on the axes of each space group's standard setting. Each crystal was relaxed beforehand in r²SCAN+rVV10 in VASP. The learned potential PET-MAD ranked its faces and endings, and with D3 chose the arrangement, and but for magnetic metals and some other magnets set the film's thinning and inner displacements and each slab's far face, which DFT holds as they are. r²SCAN+rVV10 in our DFT code (PAW, 480 eV, dipole correction) relaxed up to 6 Å on each side of the interface, and the same atoms of each slab alone, for up to three pairs of endings. The values are those of the pair with the highest work of separation less the cost of its two cuts, which is the potential's less what the bare slabs gain in DFT. Band edges are those of the unstrained bulk crystals in HSE06, plus any spin–orbit shift from r²SCAN in VASP, lined up by the atoms' potentials in each slab's middle, and followed to the interface along any field there.", "check_against_measurements": {"summary": "The valence offsets were compared with published measurements on 103 pairs, whatever face was measured, and the conduction offsets on 40, many of them derived from measured gaps. They were 0.91 and 0.93 eV off (root mean square). Half of the valence offsets were within 0.38 eV, but 19 missed by over 1 eV, and the worst by 3.9 eV. Sorted afterwards, those with a face that is said to be made neutral by a partly filled plane, or with a warning of a field, did no better than predicting no change, and those with a gap of over 6 eV were about 1.2 eV off. The work and the dipole are unchecked. About a fifth of the library was added after this comparison: most of its magnets, ordered alloys and semimetals, every crystal of over 24 atoms, and those with Pr, Nd or a noble gas.", "properties": {"valence offset": {"bar": "missed, with a mean error in a change of 0.92 eV, against a bar of 0.35 and 1.76 for predicting no change", "least_change_taken_as_resolved": "0.95 eV"}, "conduction offset": {"bar": "missed, with a mean error in a change of 0.70 eV, against a bar of 0.35 and 1.42 for predicting no change", "least_change_taken_as_resolved": "0.95 eV"}}}, "known_limit": "Where our DFT code holds a lanthanide's 4f shell in the core, it uses pslibrary's PAW files with an added f projector. That projector was set by agreement with VASP, so a repeat in VASP isn't wholly independent. Our DFT code often warns that a k-mesh, which is shifted off Γ, lacks the crystal's symmetry. For 107 bulk crystals with that warning, the HSE06 gaps were within 0.1 eV of VASP's. Its effect on the slabs is untested.", "warnings": ["The 4f electrons of Gd are held in the core, as for a trivalent atom, by pslibrary's PAW files with an added f projector that was set by agreement with VASP.", "Only those faces of Gd₂O₃ that have small cells were tried, so it may have one of lower energy.", "Nothing tests how far the two crystals would react in time, or whether this interface could be grown. Other faces, endings or oxygen contents can give very different values."], "caution": "Some of these results are doubtful; see the notes after them.", "substrate": {"formula": "CuBS2", "space_group": "I-42d", "lattice_lengths_A": [4.974, 4.974, 9.012], "face": "(101)", "cells_in_the_ending": 1, "outer_planes_before_relaxing": "S, B at 0.3 Å, S at 0.9 Å, B at 1.4 Å", "on_the_relaxed_bare_face": "each element's outermost atom lies at a depth of 0.0 Å for S, 0.8 Å for B and 2.4 Å for Cu", "hse06_gap_eV": 2.74, "r2scan_rvv10_gap_without_spin_orbit_coupling_eV": 1.91, "spin_orbit_coupling_included": true, "bare_ionisation_energy_eV": 6.38, "bare_electron_affinity_eV": 3.64}, "film": {"formula": "Gd2O3", "space_group": "Ia-3", "lattice_lengths_A": [10.717, 10.717, 10.717], "face": "(110)", "cells_in_the_ending": 1, "outer_planes_before_relaxing": "GdO₃, Gd₃O₂ at 0.4 Å, O at 0.6 Å, Gd₃O₃ at 2.1 Å", "on_the_relaxed_bare_face": "each element's outermost atom lies at a depth of 0.0 Å for O and 0.1 Å for Gd", "note": "The lattice lengths are the unstrained crystal's, and the bare levels the strained film's.", "hse06_gap_eV": 5.39, "r2scan_rvv10_gap_without_spin_orbit_coupling_eV": 4.34, "spin_orbit_coupling_included": true, "bare_ionisation_energy_eV": 5.84, "bare_electron_affinity_eV": 0.45}, "fit": "1 cell of Gd₂O₃(110) on 3 of CuBS₂(101), with [1-1-1] along [1-3-1], in 76.8 Å² and 220 atoms; the film is strained by −1.5% and −4.0% in the plane and +2.5% along its normal", "values": {"valence_offset_eV": -1.72, "conduction_offset_eV": 0.93, "work_of_separation_J_per_m2": 1.55, "shortest_distance_across_A": 1.33, "interface_dipole_eV": -2.26, "alignment": "straddling (type I), with the lower conduction edge in CuBS₂ and the higher valence edge in CuBS₂"}, "standard_errors": {}, "definitions": {"valence_offset_eV": "The film's valence edge less the substrate's.", "conduction_offset_eV": "The film's conduction edge less the substrate's.", "work_of_separation_J_per_m2": "The energy to part the interface into two relaxed slabs, with the film still strained.", "shortest_distance_across_A": "The shortest distance between an atom of the substrate and one of the film.", "interface_dipole_eV": "How far joining raises the film's levels against the substrate's, from where a common vacuum level puts them."}, "search": ["the learned potential PET-MAD, with D3's dispersion, relaxed 128 placings of 4 pairs of endings, and has a work of separation of 1.54 J/m² for this one", "CuBS₂ ends, before relaxing and in one cell of its face, in S, B at 0.3 Å, S at 0.9 Å, B at 1.4 Å", "Gd₂O₃ ends, before relaxing and in one cell of its face, in GdO₃, Gd₃O₂ at 0.4 Å, O at 0.6 Å, Gd₃O₃ at 2.1 Å", "the potential has no spin, and was given Y in place of Gd"], "other_endings": ["in the same DFT with CuBS₂ ending in Cu, S at 0.5 Å, Cu at 1.1 Å, S at 1.9 Å and Gd₂O₃ ending in Gd₃O₃, GdO₃ at 0.4 Å, GdO₃ at 1.9 Å, Gd₃O₂ at 2.2 Å, which ranks 0.27 J/m² behind: valence offset −1.82 eV, conduction offset +0.83 eV, dipole −1.82 eV and work of separation 1.28 J/m², with a bare ionisation energy of 5.60 eV for CuBS₂, a bare ionisation energy of 5.61 eV for Gd₂O₃ and O–Cu nearest across (its joined cell's furthest atom, of Cu, moved 0.89 Å)", "in the same DFT with CuBS₂ ending in Cu, S at 0.5 Å, Cu at 1.1 Å, S at 1.9 Å, which ranks 0.30 J/m² behind: valence offset −2.01 eV, conduction offset +0.64 eV, dipole −1.77 eV and work of separation 1.25 J/m², with a bare ionisation energy of 5.60 eV for CuBS₂ and O–Cu nearest across (its joined cell's furthest atom, of Cu, moved 1.35 Å; less sure, for a rearranged joined cell)"], "bonding": "shortest distance across 1.33 Å (O–B, the film's atom first); contacts within 1.17 times their covalent radii and 0.7 Å of both atoms' shortest: O–B 2.6 per nm² at 1.33–1.38 Å, Gd–S 10.4 per nm² at 2.79–3.48 Å", "structure": {"cell_A": [[7.462, 5.147, 0.0], [-7.462, 5.147, 0.0], [0.0, 0.0, 53.76]], "symbols": "Cu S Cu S B S B S Cu S Cu S B S B S Cu S Cu S B S B S Cu S Cu S B S B S Cu S Cu S B S B S Cu S Cu S B S B S Cu S Cu S B S B S Cu S Cu S B S B S Cu S Cu S B S B S Cu S Cu S B S B S Cu S Cu S B S B S Cu S Cu S B S B S Cu S Cu S B S B S Cu S Cu S B S B S Cu S Cu S B S B S Gd O O O Gd Gd O O O Gd O Gd O O Gd Gd O O Gd O Gd O O O Gd Gd O O O Gd O Gd O O Gd Gd O O Gd O Gd O O O Gd Gd O O O Gd O Gd O O Gd Gd O O Gd O Gd O O O Gd Gd O O O Gd O Gd O O Gd Gd O O Gd O Gd O O O Gd Gd O O O Gd O Gd O O Gd Gd O O Gd O", "substrate_atoms": 120, "positions_from_the_learned_potential_A": [[0.09, 9.1, 7.18], [-5.62, 5.09, 7.03], [2.73, 6.36, 8.01], [-3.78, 3.14, 8.55], [-5.02, 4.65, 8.8], [0.98, 6.22, 9.37], [0.01, 7.81, 9.93], [1.23, 9.27, 10.24], [2.47, 5.84, 11.01], [-0.97, 7.41, 11.56], [-4.97, 3.85, 12.1], [1.24, 5.57, 12.88], [-0.0, 7.03, 13.19], [0.98, 8.61, 13.74], [0.0, 10.2, 14.28], [-1.24, 6.52, 14.59], [2.49, 8.23, 15.37], [-3.47, 4.67, 15.91], [0.0, 6.26, 16.46], [1.24, 7.97, 17.23], [-0.0, 9.43, 17.55], [-1.51, 5.87, 18.09], [2.49, 7.46, 18.63], [-3.73, 3.77, 18.95], [0.0, 5.49, 19.72], [1.51, 7.07, 20.27], [0.0, 8.66, 20.81], [-1.24, 5.23, 21.59], [2.49, 6.69, 21.9], [-3.99, 3.13, 22.44], [-5.0, 4.72, 22.98], [1.27, 6.17, 23.31], [0.0, 7.86, 24.17], [-6.0, 4.38, 24.6], [2.69, 6.01, 25.19], [-1.43, 7.47, 25.86], [-5.04, 4.03, 26.25], [1.06, 5.6, 26.72], [0.22, 7.24, 26.5], [1.12, 8.49, 27.51], [2.57, 3.95, 7.18], [4.33, 5.09, 7.03], [-2.25, 6.36, 8.01], [-1.3, 8.28, 8.55], [4.93, 4.65, 8.8], [-3.99, 6.22, 9.37], [2.5, 2.66, 9.93], [3.72, 4.13, 10.24], [-2.5, 5.84, 11.01], [1.51, 2.26, 11.56], [4.97, 3.85, 12.1], [-3.73, 5.57, 12.88], [2.49, 1.88, 13.19], [3.47, 3.47, 13.74], [2.49, 5.06, 14.28], [1.24, 1.37, 14.59], [-2.49, 8.23, 15.37], [6.48, 4.67, 15.91], [-4.97, 6.26, 16.46], [3.73, 2.82, 17.23], [2.49, 4.28, 17.55], [0.98, 0.72, 18.09], [-2.49, 7.46, 18.63], [-1.24, 8.92, 18.95], [-4.97, 5.49, 19.72], [-3.47, 7.07, 20.27], [2.49, 3.51, 20.81], [-6.22, 5.23, 21.59], [-2.49, 6.69, 21.9], [-1.51, 8.28, 22.44], [4.98, 4.73, 22.99], [-3.76, 6.17, 23.28], [2.51, 2.75, 24.07], [4.01, 4.34, 24.6], [-2.65, 5.77, 25.17], [1.21, 2.51, 25.89], [4.99, 3.94, 26.27], [-4.11, 5.56, 26.88], [2.31, 2.14, 27.46], [3.73, 3.46, 27.6], [-2.4, 3.95, 7.18], [-0.65, 5.09, 7.03], [0.24, 1.21, 8.01], [1.19, 3.14, 8.55], [-0.05, 4.65, 8.8], [-1.5, 1.08, 9.37], [-2.48, 2.66, 9.93], [-1.25, 4.13, 10.24], [-0.01, 0.7, 11.01], [4.0, 7.41, 11.56], [-0.0, 3.85, 12.1], [6.22, 5.57, 12.88], [-2.49, 1.88, 13.19], [-1.51, 3.47, 13.74], [-2.49, 5.06, 14.28], [3.73, 6.52, 14.59], [-0.0, 3.08, 15.37], [1.51, 4.67, 15.91], [4.97, 6.26, 16.46], [-1.24, 2.82, 17.23], [-2.49, 4.28, 17.55], [3.47, 5.87, 18.09], [-0.0, 2.31, 18.63], [1.24, 3.77, 18.95], [4.97, 5.49, 19.72], [-0.98, 1.93, 20.27], [-2.49, 3.51, 20.81], [3.73, 5.23, 21.59], [-0.0, 1.54, 21.9], [0.98, 3.13, 22.44], [0.01, 4.72, 22.98], [-1.24, 1.03, 23.31], [-2.5, 2.73, 24.09], [-0.98, 4.34, 24.6], [-0.1, 0.78, 25.25], [-3.66, 2.7, 26.04], [0.08, 4.01, 26.15], [5.89, 5.45, 26.88], [-2.67, 2.98, 27.64], [-0.95, 3.63, 27.73], [2.11, 8.25, 46.7], [-4.01, 7.49, 46.7], [-0.08, 1.58, 46.73], [-3.58, 4.38, 46.66], [-1.94, 2.85, 46.5], [-1.96, 8.03, 46.46], [-0.42, 4.35, 46.34], [3.55, 6.76, 46.42], [0.1, 7.37, 46.52], [1.46, 3.14, 46.3], [5.56, 4.45, 45.04], [-4.03, 5.79, 45.07], [-5.82, 4.27, 44.94], [1.92, 4.77, 44.77], [-0.05, 5.79, 44.8], [-0.09, 0.62, 44.75], [-2.08, 6.81, 44.67], [-1.81, 2.11, 44.45], [3.85, 5.79, 44.46], [1.67, 1.97, 44.42], [-1.71, 8.36, 43.03], [-0.31, 4.36, 42.96], [-3.73, 4.86, 42.98], [0.22, 7.14, 42.9], [1.78, 8.71, 42.8], [1.76, 3.55, 42.81], [3.33, 7.13, 42.72], [-0.18, 9.96, 42.66], [3.87, 4.33, 42.65], [-2.19, 3.24, 42.57], [1.85, 1.98, 41.23], [-0.32, 5.81, 41.17], [-2.1, 7.31, 41.14], [-1.81, 1.66, 41.0], [-3.82, 5.8, 40.92], [3.64, 5.8, 40.92], [1.64, 4.79, 40.84], [-5.54, 4.28, 40.69], [0.14, 0.63, 40.67], [-2.03, 4.46, 40.6], [2.01, 3.23, 39.23], [3.42, 7.25, 39.13], [-0.01, 6.75, 39.11], [3.94, 4.47, 39.07], [-1.96, 8.03, 38.98], [-1.96, 2.91, 38.97], [-0.39, 9.62, 38.89], [-3.9, 6.77, 38.84], [0.13, 2.11, 38.82], [1.54, 8.37, 38.72], [-1.88, 4.47, 37.35], [3.42, 5.78, 37.28], [1.64, 4.28, 37.25], [-5.54, 4.79, 37.12], [-0.09, 0.65, 37.04], [-0.09, 5.8, 37.04], [-2.1, 1.66, 36.95], [-1.82, 7.31, 36.82], [-3.59, 5.82, 36.79], [1.71, 7.12, 36.72], [-1.72, 3.22, 35.35], [-0.3, 9.48, 35.25], [3.72, 4.83, 35.23], [0.22, 1.97, 35.18], [1.78, 3.56, 35.09], [1.78, 8.68, 35.1], [-4.12, 7.12, 35.01], [-0.16, 4.84, 34.96], [-3.59, 4.34, 34.94], [-2.18, 8.36, 34.84], [1.86, 7.1, 33.54], [-0.31, 0.64, 33.41], [-2.06, 2.16, 33.38], [-1.81, 6.82, 33.24], [3.65, 5.76, 33.19], [-3.8, 5.81, 33.22], [-5.82, 4.81, 33.15], [1.92, 4.25, 32.95], [0.13, 5.78, 32.96], [5.45, 4.46, 32.93], [2.05, 8.37, 31.6], [-4.07, 7.22, 31.37], [-0.07, 1.64, 31.19], [-3.45, 4.44, 31.49], [-1.98, 2.86, 31.29], [-1.95, 8.08, 31.22], [-0.41, 4.46, 31.21], [3.6, 6.75, 31.18], [0.17, 7.28, 31.16], [1.53, 3.21, 31.01], [5.57, 4.79, 30.01], [-3.92, 5.71, 29.73], [-5.81, 4.57, 29.98], [1.93, 4.88, 29.74], [-0.04, 5.84, 29.52], [-0.0, 0.43, 29.27], [-2.0, 6.62, 29.53], [-3.15, 2.77, 28.85], [3.79, 5.7, 29.21], [1.76, 1.94, 28.71]], "relaxed_positions_A": [[0.09, 9.1, 7.18], [-5.62, 5.09, 7.03], [2.73, 6.36, 8.01], [-3.78, 3.14, 8.55], [-5.02, 4.65, 8.8], [0.98, 6.22, 9.37], [0.01, 7.81, 9.93], [1.23, 9.27, 10.24], [2.47, 5.84, 11.01], [-0.97, 7.41, 11.56], [-4.97, 3.85, 12.1], [1.24, 5.57, 12.88], [0.0, 7.03, 13.19], [0.98, 8.61, 13.74], [0.0, 10.2, 14.28], [-1.24, 6.52, 14.59], [2.49, 8.23, 15.37], [-3.47, 4.67, 15.91], [0.0, 6.26, 16.46], [1.24, 7.97, 17.23], [0.0, 9.43, 17.55], [-1.51, 5.87, 18.09], [2.49, 7.46, 18.63], [-3.73, 3.77, 18.95], [0.0, 5.49, 19.72], [1.51, 7.07, 20.27], [0.0, 8.66, 20.81], [-1.24, 5.23, 21.59], [2.49, 6.69, 21.9], [-3.99, 3.13, 22.44], [-5.0, 4.72, 22.99], [1.26, 6.18, 23.32], [-0.03, 7.86, 24.15], [-6.01, 4.37, 24.61], [2.68, 6.02, 25.16], [-1.42, 7.49, 25.84], [-5.03, 4.02, 26.25], [1.07, 5.59, 26.69], [0.22, 7.23, 26.51], [1.11, 8.47, 27.52], [2.57, 3.95, 7.18], [4.33, 5.09, 7.03], [-2.25, 6.36, 8.01], [-1.3, 8.28, 8.55], [4.93, 4.65, 8.8], [-3.99, 6.22, 9.37], [2.5, 2.66, 9.93], [3.72, 4.13, 10.24], [-2.5, 5.84, 11.01], [1.51, 2.26, 11.56], [4.97, 3.85, 12.1], [-3.73, 5.57, 12.88], [2.49, 1.88, 13.19], [3.47, 3.47, 13.74], [2.49, 5.06, 14.28], [1.24, 1.37, 14.59], [-2.49, 8.23, 15.37], [6.48, 4.67, 15.91], [-4.97, 6.26, 16.46], [3.73, 2.82, 17.23], [2.49, 4.28, 17.55], [0.98, 0.72, 18.09], [-2.49, 7.46, 18.63], [-1.24, 8.92, 18.95], [-4.97, 5.49, 19.72], [-3.47, 7.07, 20.27], [2.49, 3.51, 20.81], [-6.22, 5.23, 21.59], [-2.49, 6.69, 21.9], [-1.51, 8.28, 22.44], [4.98, 4.73, 22.99], [-3.76, 6.17, 23.3], [2.51, 2.76, 24.07], [4.01, 4.34, 24.6], [-2.64, 5.78, 25.18], [1.23, 2.5, 25.88], [4.99, 3.94, 26.26], [-4.11, 5.55, 26.87], [2.33, 2.14, 27.47], [3.76, 3.43, 27.6], [-2.4, 3.95, 7.18], [-0.65, 5.09, 7.03], [0.24, 1.21, 8.01], [1.19, 3.14, 8.55], [-0.05, 4.65, 8.8], [-1.5, 1.08, 9.37], [-2.48, 2.66, 9.93], [-1.25, 4.13, 10.24], [-0.01, 0.7, 11.01], [4.0, 7.41, 11.56], [0.0, 3.85, 12.1], [6.22, 5.57, 12.88], [-2.49, 1.88, 13.19], [-1.51, 3.47, 13.74], [-2.49, 5.06, 14.28], [3.73, 6.52, 14.59], [0.0, 3.08, 15.37], [1.51, 4.67, 15.91], [4.97, 6.26, 16.46], [-1.24, 2.82, 17.23], [-2.49, 4.28, 17.55], [3.47, 5.87, 18.09], [0.0, 2.31, 18.63], [1.24, 3.77, 18.95], [4.97, 5.49, 19.72], [-0.98, 1.93, 20.27], [-2.49, 3.51, 20.81], [3.73, 5.23, 21.59], [0.0, 1.54, 21.9], [0.98, 3.13, 22.44], [-0.0, 4.72, 22.99], [-1.24, 1.03, 23.32], [-2.52, 2.72, 24.12], [-0.99, 4.33, 24.59], [-0.1, 0.79, 25.26], [-3.67, 2.68, 26.07], [0.09, 4.0, 26.14], [5.88, 5.45, 26.87], [-2.67, 3.05, 27.67], [-0.93, 3.63, 27.72], [2.1, 8.26, 46.84], [-4.02, 7.5, 46.84], [-0.09, 1.59, 46.86], [-3.59, 4.38, 46.8], [-1.95, 2.86, 46.64], [-1.98, 8.04, 46.6], [-0.43, 4.35, 46.48], [3.54, 6.76, 46.55], [0.09, 7.38, 46.65], [1.44, 3.15, 46.43], [5.55, 4.46, 45.18], [-4.05, 5.79, 45.2], [-5.83, 4.27, 45.07], [1.91, 4.78, 44.91], [-0.07, 5.8, 44.94], [-0.1, 0.63, 44.89], [-2.1, 6.82, 44.81], [-1.82, 2.12, 44.59], [3.84, 5.79, 44.6], [1.66, 1.98, 44.56], [-1.72, 8.37, 43.17], [-0.33, 4.36, 43.1], [-3.74, 4.87, 43.12], [0.21, 7.14, 43.04], [1.77, 8.72, 42.94], [1.75, 3.55, 42.95], [3.31, 7.14, 42.85], [-0.2, 9.97, 42.8], [3.85, 4.33, 42.78], [-2.2, 3.25, 42.7], [1.84, 1.99, 41.37], [-0.33, 5.82, 41.3], [-2.11, 7.32, 41.28], [-1.82, 1.66, 41.14], [-3.83, 5.8, 41.05], [3.63, 5.81, 41.05], [1.62, 4.8, 40.98], [-5.55, 4.29, 40.83], [0.13, 0.64, 40.8], [-2.04, 4.47, 40.74], [2.0, 3.24, 39.37], [3.41, 7.26, 39.26], [-0.03, 6.76, 39.25], [3.93, 4.48, 39.2], [-1.97, 8.03, 39.11], [-1.97, 2.92, 39.11], [-0.41, 9.63, 39.02], [-3.91, 6.77, 38.98], [0.12, 2.12, 38.96], [1.53, 8.37, 38.86], [-1.9, 4.48, 37.49], [3.41, 5.78, 37.42], [1.63, 4.29, 37.39], [-5.55, 4.79, 37.26], [-0.1, 0.65, 37.17], [-0.1, 5.8, 37.17], [-2.11, 1.67, 37.09], [-1.83, 7.32, 36.95], [-3.61, 5.82, 36.93], [1.7, 7.13, 36.85], [-1.73, 3.23, 35.48], [-0.32, 9.48, 35.38], [3.71, 4.83, 35.37], [0.21, 1.97, 35.32], [1.77, 3.57, 35.23], [1.77, 8.69, 35.23], [-4.13, 7.12, 35.14], [-0.17, 4.84, 35.09], [-3.6, 4.35, 35.08], [-2.2, 8.37, 34.98], [1.81, 7.08, 33.64], [-0.31, 0.67, 33.5], [-2.08, 2.19, 33.45], [-1.81, 6.84, 33.33], [3.63, 5.76, 33.26], [-3.81, 5.82, 33.3], [-5.83, 4.8, 33.25], [1.91, 4.21, 33.03], [0.1, 5.75, 33.02], [5.46, 4.47, 33.02], [2.03, 8.37, 31.67], [-4.05, 7.18, 31.41], [-0.04, 1.6, 31.25], [-3.44, 4.43, 31.56], [-1.99, 2.81, 31.3], [-1.96, 8.11, 31.26], [-0.42, 4.46, 31.2], [3.55, 6.74, 31.22], [0.15, 7.27, 31.21], [1.55, 3.19, 31.05], [5.52, 4.87, 30.06], [-3.89, 5.65, 29.73], [-5.84, 4.54, 30.0], [1.95, 4.85, 29.74], [-0.02, 5.86, 29.51], [-0.01, 0.44, 29.26], [-2.0, 6.66, 29.52], [-3.16, 2.89, 28.89], [3.77, 5.75, 29.16], [1.78, 1.92, 28.71]], "largest_force_eV_per_A": 0.058}, "notes_on_the_results": {"warnings": ["The joined cell has rearranged, moving an atom of O in Gd₂O₃ by 1.5 Å, and another search could end elsewhere.", "The crystals have begun to react or mix, and the values include that. These atoms have lost at least half of their shortest bonds to their own crystal, and are bonded to the other: 1 S of CuBS₂ (from B to Gd)."]}, "run_times": ["structure search with the learned potential PET-MAD and D3 (220 atoms): 950 s on 16 vCPUs (AMD EPYC).", "r²SCAN+rVV10 potentials and edges of a bulk crystal in our DFT code (8 atoms): 5 s on 16 vCPUs (AMD EPYC).", "HSE06 band edges of a bulk crystal in our DFT code (8 atoms): 9 s on 16 vCPUs (AMD EPYC).", "r²SCAN+rVV10 potentials and edges of a bulk crystal in our DFT code (40 atoms): 15 s on 16 vCPUs (AMD EPYC).", "HSE06 band edges of a bulk crystal in our DFT code (40 atoms): 206 s on 60 vCPUs (AMD EPYC).", "r²SCAN+rVV10 relaxation of a slab in our DFT code, 6 runs (100 to 220 atoms): 257 to 7,878 s each on 16 vCPUs (AMD EPYC, Intel Xeon).", "r²SCAN+rVV10 single point of a slab in our DFT code, 3 runs (220 atoms): 1,459 to 1,826 s each on 60 vCPUs (AMD EPYC, Intel Xeon).", "r²SCAN+rVV10 relaxation of a slab in our DFT code, 2 runs (120 atoms): 84 to 177 s each on 16 vCPUs (AMD EPYC, Intel Xeon).", "r²SCAN+rVV10 single point of a slab in our DFT code, 2 runs (120 atoms): 84 to 126 s each on 16 vCPUs (AMD EPYC).", "r²SCAN+rVV10 single point of a slab in our DFT code, 2 runs (100 atoms): 174 s each on 16 vCPUs (AMD EPYC)."]}